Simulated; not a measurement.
{"series": "Ir clusters on Si(100)-(2×1), with one H on each dimer atom", "what_changes": "the number of atoms", "about": "These values are gathered from the members' own records, and the series may have further members that aren't given here. A pair of members is compared in the methods that have both. The methods disagree on it if two put it in opposite orders, each by more than any stated margin, and it's otherwise too close to tell if one is within that margin. Signs are counted likewise. A percentage is null where the mean size is within the margin. Agreement between methods doesn't show that they're right.", "quantities": [{"quantity": "energy per atom over the bulk metal, in eV", "methods_and_checks": ["Slab DFT in our DFT code, on the lowest flat and heaped clusters that a search with learned potentials and DFT found. Each semilocal method relaxed those, and any hybrid's or VASP's values are single points. A positive binding is a gain. One that breaks or much stretches a bond of the slab counts as reacted, and is used only where no other was found, or where most clusters react. A cluster is heaped if an atom sits on top of others, or stands over 1.2 Å above one and clearly further from the slab, so an upright one counts. Any other is called flat, and can be tilted, puckered or even three-dimensional. Either may be a saddle. This method missed our own marks against measurements. In r²SCAN+rVV10, dimers' binding on metals had a median error of 47% (0.09 eV; always guessing the measured median gives 34%), too strong in 6 of 14, with the right sign in 10 of 11 changes over 0.1 eV. Lone atoms' binding, nearly all on metals, had a median error of 26% (0.53 eV; always guessing the measured median gives 15%), too strong in 21 of 26, with the right sign in 48 of 62 changes over 0.1 eV. Whether the flat cluster of six is the lower gave the observed wetting in 50 of 59 pairs, and wrongly said 'wets' in 9 and 'does not wet' in 0, while guessing that metals alone are wetted gets 50. No nitride, silica or passivated face was among these. The search can miss a form's lowest cluster, and the slab, its mesh or a sheet's cell can be too small. A search of twice the effort from another seed, on 25 random pairs whose surface mostly stays intact, ended over 0.1 eV lower for 8 of 129 structures and as much higher for 1 (by at most 1.2 eV, or 11% of that one's binding against free atoms). It found 6 forms that the first hadn't, and missed 3. With a denser mesh (and a metal one layer thicker) or a wider sheet, the binding per atom of 12 clusters of four against free atoms moved by at most 0.09 eV (2%). Heaped less flat moved by at most 0.11 eV (10% of its mean size), but for one case whose new search missed the lowest heap, by 2.0 eV."], "members": [{"member": "2 atoms", "note": "The cluster that the energies use lies wholly beneath the slab's top layer, so they say nothing of how the metal binds to this surface or wets it. The surface reacts, and a lower structure may well have been missed.", "r²SCAN+rVV10": 1.56, "PBEsol": 1.24, "rev-vdW-DF2": 1.52}, {"member": "3 atoms", "note": "The surface reacts, and a lower structure may well have been missed.", "r²SCAN+rVV10": 1.01, "PBEsol": 0.75, "rev-vdW-DF2": 1.0}], "agreement": {"margin": 0.04, "all methods": {"on_each_member's_sign": {"agree": 2, "disagree": 0}, "on_each_pair's_order": {"agree": 1, "disagree": 0}}, "PBEsol against r²SCAN+rVV10": {"on_each_member's_sign": {"agree": 2, "disagree": 0}, "on_each_pair's_order": {"agree": 1, "disagree": 0}, "mean_difference": -0.29, "mean_absolute_difference_as_percent_of_the_mean_size": 22.6, "mean_absolute_difference_in_changes_between_members_as_percent_of_their_mean_size": 10.9}, "rev-vdW-DF2 against r²SCAN+rVV10": {"on_each_member's_sign": {"agree": 2, "disagree": 0}, "on_each_pair's_order": {"agree": 1, "disagree": 0}, "mean_difference": -0.025, "mean_absolute_difference_as_percent_of_the_mean_size": 1.9, "mean_absolute_difference_in_changes_between_members_as_percent_of_their_mean_size": 5.5}}}]}